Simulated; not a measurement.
{"property": "local vibrational modes of a defect", "host": "silicon", "formula": "Si", "defect": "B on a site of Si paired with an interstitial O", "symbol": "B_Si–O_i", "charge": "-1", "space_group_of_the_host": "Fd-3m", "series": ["Local modes of an interstitial O paired with another defect, in silicon", "Local modes of B_Si–O_i in silicon, by charge", "Local modes of B_Si–O_i(-1) across hosts"], "method": "Every value is calculated by DFT, and not measured, in the plane-wave PAW program VASP 6.6.1, and is in the meta-GGA r²SCAN unless it's under another method's name. The cell has 216 sites, on the lattice of r²SCAN in our DFT code, with one mean-value k-point, a cutoff of 500 eV and the PAW files B_GW, O_GW_new and Si. Its charge has a uniform background, and its forces no correction for that. Each run began with a rough one in PBEsol, from neutral atoms, whose mismatch in charge can set off a BRMIX warning there. The form and spin that it starts from were the lowest at this charge in HSE06, in a search of many sites, shapes and spins in our DFT code, on an earlier build, in which this charge is stable for some Fermi levels. That leaves out states whose carrier spreads into the host's bands. Such a search misses a lower form in about 4% of cases. r²SCAN relaxed that start, and moved each light atom (O#2 and B#1) by ±0.02 Å along three axes. The other force constants began as the perfect supercell's in r²SCAN, with guessed springs for new bonds. Those that a local mode needs were then calculated, by further moves along it, until at least 95% of it lay along calculated moves. That analysis is by our own code. To compare methods, r²SCAN, the screened hybrid HSE06 and the GGAs PBEsol and RPBE were each set to relax the defect in a cell of 64 sites with one k-point, and to move it there along the highest of those modes, up to three (only the highest of a degenerate set), allowing for a small change in their shape. All keep that one lattice. Each method's own would change its values. There is no dispersion term, spin–orbit coupling, temperature or zero-point expansion of the lattice.", "lab_check": "For modes of heavier atoms, r²SCAN passed a check against 45 measured lines in semiconductors, with none in an oxide. It found no mode for one. Its harmonic values of the rest were 2.0% off on average and 9% at worst, and its changes between defects in one host were 8% off, with the right sign in 269 of the 270 that were over 3%. HSE06 was about 2% off, and PBEsol and RPBE 3 to 4% too low. Over both H and heavier atoms, 45 isotope shifts were 4.6% off. Most of the measured lines were read in abstracts, reviews and tables, and no mode in a gap of the host's bands was among them.", "known_error": "In four defects in silicon, a 2×2×2 k-mesh changed the local modes in this cell by at most 1.3%. But it changed the two of H beside Pt by 6% and 25%, and H beside Ag didn't converge on it, so a defect with a deep level and a soft bond can be much further off. Harder PAW files at 950 eV changed 115 defects' modes by 0.5% on average and 7% at most. Moving every atom changed three defects' by at most 0.2%. A mode near a band's edge can count as local in one cell and not in another, and one can be missed if it's weakly localised, above all in a gap, or if it lies mostly on a displaced neighbour. Under 1,000 cm⁻¹ HSE06's values, which come from its forces, are now and then rough. ", "definitions": "A local mode here lies outside the perfect crystal's phonon bands (over 1% above their top, or in a gap and 2.5% clear of them), and has at least 30% of its kinetic energy on the light atoms and their neighbours. The defect's other atoms may have modes of their own, which are given apart, and only where they were calculated and lie over 2% above the bands. The point group is that of the atoms within about 3 Å of the defect, to 0.05 Å. Modes that it makes degenerate are given as one, at their mean, since the cell's shape and its k-points can split them, and can lower the point group too. Wavenumbers are harmonic unless they're called anharmonic, and are for each element's commonest isotope. Whether a mode shows in infrared absorption or Raman scattering isn't calculated. A light atom's force constants and own wavenumbers are with every other atom held, along its three principal axes, and aren't lines of a spectrum. Its quartiles are those of the wavenumbers among which its kinetic energy along that axis is shared once all atoms move. Inside the host's bands these are rough, since they rest mostly on the perfect crystal's force constants, and are no sharp lines. A small v is a vacancy.", "structure_in_r²SCAN": {"shape": "One B lies on a 4-fold site of Si, with 4 Si at 2.03 to 2.09 Å. One O lies between the sites, with 2 Si at 1.61 to 1.62 Å. Those two atoms are 2.92 Å apart. Of the host's other atoms, these have drawn apart: Si–Si from 2.36 to 3.22 Å.", "point_group": "C1, but within 0.15 Å of Cs", "atoms_Å": {"B#1": "0.000 0.000 0.000", "O#2": "2.021 0.432 -2.066", "Si#3": "3.049 -0.312 -3.052", "Si#4": "1.086 1.321 -1.091", "Si#5": "-1.179 1.183 1.180", "Si#6": "1.298 -1.218 1.094", "Si#7": "-1.092 -1.219 -1.300"}, "largest_force_left_eV/Å": 0.006}, "electrons_in_r²SCAN": {"net_spin_μB": 0, "least_gap_within_one_spin_at_the_k_point_eV": 1.11, "energies_of_other_net_spins_above_it_unrelaxed_with_64_sites_and_one_k_point_eV": {"2 μB": 1.29}}, "top_of_the_host's_phonon_bands_in_r²SCAN": "519 cm⁻¹, from the force constants of a perfect cell of 216 sites.", "local_modes": [{"r²SCAN_wavenumber_cm⁻¹": 1152, "degeneracy": 1, "lies": "122% above the host's phonon bands", "motion": "O#2 moves to and fro between Si#3 and Si#4, lengthening one distance as it shortens the other: an asymmetric stretch.", "shares_of_its_kinetic_energy": {"O#2": 0.81, "Si#3": 0.11, "Si#4": 0.09}, "moves_for_a_longest_of_1": {"O#2": "-0.61 0.51 0.61", "Si#3": "0.18 -0.13 -0.17", "Si#4": "0.14 -0.13 -0.15"}, "changes_of_bonds_with_those_moves": {"O#2–Si#3": 1.27, "O#2–Si#4": -1.25}, "direction_of_O#2's_move": "4° from a ⟨111⟩ direction", "isotopes_in_r²SCAN": [{"change": "¹⁸O in place of ¹⁶O at O#2", "wavenumber_cm⁻¹": 1099, "shift_cm⁻¹": -52.9}], "by_method_with_64_sites_and_one_k_point_cm⁻¹": {"r²SCAN": 1159, "HSE06": 1166, "PBEsol": 1073, "RPBE": 1077}, "methods'_range_as_%_of_their_mean": 8.3}, {"r²SCAN_wavenumber_cm⁻¹": 683, "degeneracy": 1, "lies": "32% above the host's phonon bands", "shares_of_its_kinetic_energy": {"B#1": 0.72, "Si#4": 0.16, "Si#5": 0.06, "Si#3": 0.04}, "moves_for_a_longest_of_1": {"B#1": "-0.70 -0.04 0.71", "O#2": "0.03 0.05 -0.03", "Si#3": "-0.09 0.07 0.09", "Si#4": "0.21 0.01 -0.21", "Si#5": "0.11 -0.08 -0.12"}, "changes_of_bonds_with_those_moves": {"O#2–Si#3": -0.16, "O#2–Si#4": -0.23, "B#1–Si#4": 1.02, "B#1–Si#5": -0.97}, "direction_of_B#1's_move": "2° from a ⟨110⟩ direction", "isotopes_in_r²SCAN": [{"change": "¹⁰B in place of ¹¹B at B#1", "wavenumber_cm⁻¹": 708, "shift_cm⁻¹": 25.0}, {"change": "³⁰Si in place of ²⁸Si at Si#4", "wavenumber_cm⁻¹": 680, "shift_cm⁻¹": -3.3}], "by_method_with_64_sites_and_one_k_point_cm⁻¹": {"r²SCAN": 684, "HSE06": 688, "PBEsol": 671, "RPBE": 671}, "methods'_range_as_%_of_their_mean": 2.4}, {"r²SCAN_wavenumber_cm⁻¹": 652, "degeneracy": 1, "lies": "26% above the host's phonon bands", "shares_of_its_kinetic_energy": {"B#1": 0.77, "Si#4": 0.08, "Si#5": 0.07, "Si#6": 0.03, "Si#7": 0.03}, "moves_for_a_longest_of_1": {"B#1": "0.09 -0.99 -0.07", "Si#3": "-0.05 0.03 0.05", "Si#4": "0.12 0.12 -0.12", "Si#5": "-0.10 0.13 0.10", "Si#6": "-0.05 0.10 -0.04", "Si#7": "0.04 0.10 0.05"}, "changes_of_bonds_with_those_moves": {"B#1–Si#4": 0.77, "B#1–Si#5": 0.85, "B#1–Si#6": -0.71, "B#1–Si#7": -0.69}, "direction_of_B#1's_move": "6° from a ⟨100⟩ direction", "isotopes_in_r²SCAN": [{"change": "¹⁰B in place of ¹¹B at B#1", "wavenumber_cm⁻¹": 676, "shift_cm⁻¹": 24.8}], "by_method_with_64_sites_and_one_k_point_cm⁻¹": {"r²SCAN": 643, "HSE06": 655, "PBEsol": 645, "RPBE": 647}, "methods'_range_as_%_of_their_mean": 1.8}, {"r²SCAN_wavenumber_cm⁻¹": 609, "degeneracy": 1, "lies": "17% above the host's phonon bands", "shares_of_its_kinetic_energy": {"Si#3": 0.42, "Si#4": 0.41, "B#1": 0.12}, "moves_for_a_longest_of_1": {"B#1": "-0.54 -0.38 0.53", "O#2": "-0.03 -0.12 -0.03", "Si#3": "0.65 -0.44 -0.62", "Si#4": "-0.46 0.73 0.48", "Si#5": "0.13 -0.01 -0.13", "Si#7": "0.04 0.03 0.00"}, "changes_of_bonds_with_those_moves": {"O#2–Si#3": 0.95, "O#2–Si#4": 1.02, "B#1–Si#4": 0.8, "B#1–Si#5": -0.56, "B#1–Si#6": -0.19, "B#1–Si#7": -0.22}, "isotopes_in_r²SCAN": [{"change": "¹⁰B in place of ¹¹B at B#1", "wavenumber_cm⁻¹": 612, "shift_cm⁻¹": 2.6}]}, {"r²SCAN_wavenumber_cm⁻¹": 600, "degeneracy": 1, "lies": "16% above the host's phonon bands", "shares_of_its_kinetic_energy": {"B#1": 0.78, "Si#7": 0.09, "Si#6": 0.09}, "moves_for_a_longest_of_1": {"B#1": "0.71 0.01 0.70", "Si#4": "-0.06 0.00 -0.05", "Si#5": "-0.05 0.00 -0.05", "Si#6": "-0.14 0.08 -0.13", "Si#7": "-0.13 -0.09 -0.14"}, "changes_of_bonds_with_those_moves": {"B#1–Si#6": -1.01, "B#1–Si#7": 1.02}, "direction_of_B#1's_move": "1° from a ⟨110⟩ direction", "isotopes_in_r²SCAN": [{"change": "¹⁰B in place of ¹¹B at B#1", "wavenumber_cm⁻¹": 623, "shift_cm⁻¹": 23.1}]}], "light_atoms_in_r²SCAN": [{"atom": "O#2", "neighbours_Å": {"Si#3": 1.607, "Si#4": 1.617}, "angle_between_them_°": 174, "principal_axes": [{"axis": "-0.61 0.51 0.61", "force_constant_eV/Å²": 63.6, "own_wavenumber_cm⁻¹": 1040, "quartiles_cm⁻¹": [1150, 1150, 1150]}, {"axis": "-0.44 -0.85 0.29", "force_constant_eV/Å²": 1.42, "own_wavenumber_cm⁻¹": 155, "quartiles_cm⁻¹": [70, 70, 180]}, {"axis": "0.66 -0.09 0.74", "force_constant_eV/Å²": 0.91, "own_wavenumber_cm⁻¹": 125, "quartiles_cm⁻¹": [10, 10, 170]}]}, {"atom": "B#1", "neighbours_Å": {"Si#4": 2.029, "Si#5": 2.045, "Si#6": 2.089, "Si#7": 2.09}, "principal_axes": [{"axis": "-0.70 0.07 0.71", "force_constant_eV/Å²": 15.9, "own_wavenumber_cm⁻¹": 627, "quartiles_cm⁻¹": [610, 680, 680]}, {"axis": "0.04 1.00 -0.06", "force_constant_eV/Å²": 14.2, "own_wavenumber_cm⁻¹": 593, "quartiles_cm⁻¹": [650, 650, 650]}, {"axis": "0.71 0.02 0.70", "force_constant_eV/Å²": 12.2, "own_wavenumber_cm⁻¹": 549, "quartiles_cm⁻¹": [600, 600, 600]}]}], "bonds_by_method_with_64_sites_and_one_k_point_Å": {"mean from O#2 to Si#3 and Si#4": {"r²SCAN": 1.611, "HSE06": 1.608, "PBEsol": 1.635, "RPBE": 1.636}, "mean from B#1 to Si#4, Si#5, Si#6 and Si#7": {"r²SCAN": 2.068, "HSE06": 2.067, "PBEsol": 2.06, "RPBE": 2.065}}, "host_crystal": {"primitive_cell_Å": ["0.0000 2.7221 -2.7221", "-2.7221 -2.7221 0.0000", "0.0000 2.7221 2.7221"], "supercell_matrices": {"216 sites": [[-3, -6, -3], [-3, 0, 3], [-3, 0, -3]], "64 sites": [[-2, -4, -2], [-2, 0, 2], [-2, 0, -2]]}}, "run_times": ["r²SCAN relaxation, force constants and local modes, in VASP, in the main cell (217 atoms): 11,122 s on 32 vCPUs (AMD EPYC).", "r²SCAN relaxation and displacements, in VASP, in the small cell (65 atoms): 496 s on 16 vCPUs (AMD EPYC).", "HSE06 relaxation and displacements, in VASP, in the small cell (65 atoms): 625 s on 16 vCPUs (AMD EPYC).", "PBEsol relaxation and displacements, in VASP, in the small cell (65 atoms): 444 s on 16 vCPUs (AMD EPYC).", "RPBE relaxation and displacements, in VASP, in the small cell (65 atoms): 256 s on 16 vCPUs (AMD EPYC).", "r²SCAN single point at another spin, in VASP, in the small cell (65 atoms): 64 s on 16 vCPUs (Intel Xeon)."]}